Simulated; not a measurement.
{"series": "Ti at the Σ3 (112)[1-10] symmetric tilt boundary of fcc metals", "what_changes": "the host", "about": "These values are gathered from the members' own records, and the series may have further members that aren't given here. A pair of members is compared in the methods that have both. The methods disagree on it if two put it in opposite orders, each by more than any stated margin, and it's otherwise too close to tell if one is within that margin. Signs are counted likewise. A percentage is null where the mean size is within the margin. Agreement between methods doesn't show that they're right.", "quantities": [{"quantity": "segregation energy, in eV: the guest's lowest form at the boundary less its lowest in the bulk, so negative where it's bound", "methods_and_checks": ["r²SCAN relaxations, from a learned potential's search, with the other methods as single points on those structures, scaled to their own lattices. They're at 0 K, with one guest in a small periodic cell. In our tests on 14 cases in metals, twice the area moved the lowest segregation energy by 0.04 eV on average (6% of the mean size, and at most 0.20 eV), and the change in the work of separation by 0.05 eV on average (5% of the mean size, and at most 0.39 eV). Harder searches on other potentials found a form over 0.05 eV lower, in the bulk or at the boundary, in none of 40 random cases, and on the faces in 1 of 40. This sort missed its lab check, of segregation energies in metals. Differences between guests' enthalpies in one metal were off by 0.43 eV, or 139% of their measured size. The median of three of our higher-energy boundaries stood for a polycrystal. Ours is the lowest site's energy at 0 K, while a measurement is made hot, and averages over many sites."], "members": [{"member": "Al", "note": "In our tests transition metals in aluminium still felt their images in cells of this size, so the values may be off by about 0.1 eV, which can be all of a weak binding.", "r²SCAN": -0.19, "PBEsol": -0.12, "RPBE": -0.12}, {"member": "Cu", "r²SCAN": -0.21, "PBEsol": -0.18, "RPBE": -0.16}, {"member": "Rh", "r²SCAN": -0.1, "PBEsol": -0.09, "RPBE": -0.09}, {"member": "Ir", "r²SCAN": -0.08, "PBEsol": -0.07, "RPBE": -0.08}], "agreement": {"margin": 0.05, "all methods": {"on_each_member's_sign": {"agree": 4, "disagree": 0}, "on_each_pair's_order": {"agree": 2, "disagree": 0, "too_close_to_tell": 4}}, "PBEsol against r²SCAN": {"on_each_member's_sign": {"agree": 4, "disagree": 0}, "on_each_pair's_order": {"agree": 2, "disagree": 0, "too_close_to_tell": 4}, "mean_difference": 0.03, "mean_absolute_difference_as_percent_of_the_mean_size": 20.7, "mean_absolute_difference_in_changes_between_members_as_percent_of_their_mean_size": 41.7}, "RPBE against r²SCAN": {"on_each_member's_sign": {"agree": 4, "disagree": 0}, "on_each_pair's_order": {"agree": 2, "disagree": 0, "too_close_to_tell": 4}, "mean_difference": 0.0325, "mean_absolute_difference_as_percent_of_the_mean_size": 22.4, "mean_absolute_difference_in_changes_between_members_as_percent_of_their_mean_size": 52.1}}}, {"quantity": "change in the ideal work of separation, in eV for each guest, when the boundary is parted into two free faces, with the guest in its lowest form on or just under either face", "methods_and_checks": ["r²SCAN relaxations, from a learned potential's search, with the other methods as single points on those structures, scaled to their own lattices. They're at 0 K, with one guest in a small periodic cell. In our tests on 14 cases in metals, twice the area moved the lowest segregation energy by 0.04 eV on average (6% of the mean size, and at most 0.20 eV), and the change in the work of separation by 0.05 eV on average (5% of the mean size, and at most 0.39 eV). Harder searches on other potentials found a form over 0.05 eV lower, in the bulk or at the boundary, in none of 40 random cases, and on the faces in 1 of 40. This sort passed its lab check, of the sign of a guest's effect on cohesion in metals. Most of those measurements are loose, and the size of the change is unchecked."], "members": [{"member": "Al", "note": "In our tests transition metals in aluminium still felt their images in cells of this size, so the values may be off by about 0.1 eV, which can be all of a weak binding.", "r²SCAN": 0.39, "PBEsol": 0.37, "RPBE": 0.37}, {"member": "Cu", "r²SCAN": 0.1, "PBEsol": 0.07, "RPBE": 0.05}, {"member": "Rh", "r²SCAN": -0.21, "PBEsol": -0.2, "RPBE": -0.19}, {"member": "Ir", "r²SCAN": -0.2, "PBEsol": -0.2, "RPBE": -0.19}], "agreement": {"margin": 0.05, "all methods": {"on_each_member's_sign": {"agree": 3, "disagree": 0, "too_close_to_tell": 1}, "on_each_pair's_order": {"agree": 5, "disagree": 0, "too_close_to_tell": 1}}, "PBEsol against r²SCAN": {"on_each_member's_sign": {"agree": 4, "disagree": 0}, "on_each_pair's_order": {"agree": 5, "disagree": 0, "too_close_to_tell": 1}, "mean_difference": -0.01, "mean_absolute_difference_as_percent_of_the_mean_size": 6.7, "mean_absolute_difference_in_changes_between_members_as_percent_of_their_mean_size": 6.7}, "RPBE against r²SCAN": {"on_each_member's_sign": {"agree": 3, "disagree": 0, "too_close_to_tell": 1}, "on_each_pair's_order": {"agree": 5, "disagree": 0, "too_close_to_tell": 1}, "mean_difference": -0.01, "mean_absolute_difference_as_percent_of_the_mean_size": 11.1, "mean_absolute_difference_in_changes_between_members_as_percent_of_their_mean_size": 11.4}}}]}